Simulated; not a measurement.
{"property": "segregation of a dopant, solute or vacancy to a planar fault", "host": "BP", "host_structure": "zinc-blende", "fault": "coherent twin boundary on (1 1 1)", "guest": "Y on a site of B, neutral", "series": ["Guests on sites of B at the coherent twin boundary on (1 1 1) in zinc-blende BP"], "definition": "A segregation energy is that of the cell with the guest at a site, less that with it at the reference, 8.8 Å from the fault's middle. A negative one means that the fault binds the guest. The twin is a rotated one, which keeps the crystal's polarity. The record is for this charge alone, which needn't be the stable one.", "method": "r²SCAN in VASP 6.6.1, with plane waves and PAW, in a fixed periodic cell of 336 sites, in which the faults lie 18 Å apart and the guest 11.1 Å from its images. The learned potential PET-MAD, which knows no charge, relaxed 24 starts, with the guest or its neighbours pushed off each site. r²SCAN relaxed every atom, from each ideal site and from a form off it, and from six pushes of the guest or a neighbour, shaken and without symmetry. It took the PAW files P, B and Y_sv, and our own optimiser moved the atoms. Any Bader charges are critic2's, on VASP's grid, and any moments are within the PAW spheres. The plane waves had a cutoff of 400 eV, with Gaussian smearing of 0.01 eV, and energies are taken to zero width. The k-mesh was 2×2×1, shifted off Γ. Each final structure was run with and without spin, unless it had closed shells and a gap of over 0.4 eV, and the lower state kept. HSE06 and PBEsol repeated the main sites as single points on r²SCAN's structures, at 400 and 400 eV. The structures were scaled by 0.998 for PBEsol, which brings the pure host to that functional's own volume. HSE06 began from r²SCAN's spin, at the one k-point (¼, ¼, ¼) and with a coarser grid for the orbitals, and its energies add r²SCAN's change from those to its own mesh and grid. There is no spin–orbit coupling, and no vibration or temperature. Neighbours are listed out to 2.39 Å, or to 1.22 times the nearest one's distance if that is more. The clean fault's and the perfect crystal's values are from smaller cells, with their own meshes and cutoffs.", "known_errors": "No segregation energy has been checked against a measurement. Wider or longer cells moved ten guests' energies by 0.003 eV (3%) on average, and at most by 0.019. A search with about three times the starts, and harder shakes, changed one of 32 cases drawn at random by over 0.01 eV: an interstitial H, by 0.08. None of those guests had a lone pair. Any checks and tests that are quoted were made in another program, our DFT code, on like cells. On 33 cases in semiconductors, the two programs' segregation energies differed on average by 0.005 eV (2%) in r²SCAN and 0.004 (2%) in HSE06, and at most by 0.04 of 1.5 eV.", "doubts": ["Some of these results are doubtful; see the notes after them."], "lowest_site_near_the_fault": {"height_ang": 1.65}, "sites": [{"height_ang": -0.99, "r2SCAN": {"without_the_guest": {"stacking": "hexagonal", "neighbours_ang": "3 P at 1.963, 1 P at 1.986"}, "neighbours_ang": "3 P at 2.425, 2 B at 2.646, 1 P at 2.782, 2 B at 2.880", "move_off_the_site_ang": 0.91, "gap_on_a_mesh_that_misses_the_band_edges_eV": 1.54}}, {"height_ang": 1.65, "r2SCAN": {"without_the_guest": {"stacking": "cubic", "neighbours_ang": "4 P at 1.963"}, "neighbours_ang": "2 P at 2.459, 1 P at 2.483, 1 B at 2.599, 1 B at 2.729, 1 P at 2.732, 1 B at 2.802", "move_off_the_site_ang": 0.81, "gap_on_a_mesh_that_misses_the_band_edges_eV": 1.5}}, {"height_ang": -3.61, "r2SCAN": {"without_the_guest": {"stacking": "cubic", "neighbours_ang": "4 P at 1.962"}, "neighbours_ang": "1 P at 2.404, 2 P at 2.417, 2 B at 2.630, 1 B at 2.706, 1 P at 2.751", "move_off_the_site_ang": 0.85, "gap_on_a_mesh_that_misses_the_band_edges_eV": 1.46}}, {"height_ang": 4.26, "r2SCAN": {"without_the_guest": {"stacking": "cubic", "neighbours_ang": "4 P at 1.962"}, "neighbours_ang": "2 P at 2.417, 1 P at 2.423, 1 B at 2.642, 2 B at 2.652, 1 P at 2.761", "move_off_the_site_ang": 0.85, "gap_on_a_mesh_that_misses_the_band_edges_eV": 1.54}}, {"height_ang": 6.88, "r2SCAN": {"without_the_guest": {"stacking": "cubic", "neighbours_ang": "4 P at 1.962"}, "neighbours_ang": "2 P at 2.418, 1 P at 2.423, 2 B at 2.648, 1 B at 2.651, 1 P at 2.760", "move_off_the_site_ang": 0.85, "bader_charge_e": 1.6, "gap_on_a_mesh_that_misses_the_band_edges_eV": 1.56}}, {"height_ang": -8.84, "role": "the reference", "stands_at_eV": 0.0, "r2SCAN": {"without_the_guest": {"stacking": "cubic", "neighbours_ang": "4 P at 1.962"}, "neighbours_ang": "3 P at 2.420, 3 B at 2.650, 1 P at 2.759", "move_off_the_site_ang": 0.85, "gap_on_a_mesh_that_misses_the_band_edges_eV": 1.55}}], "change_in_the_fault's_energy_for_each_percent_of_those_sites_mJ_per_m2": {"about": "It's an estimate for dilute guests spread at random, with no segregation. One part sums the energies on the 4 atomic planes of B nearest the fault, and is uncertain by about 0.4, from the reference alone. The other is from the fault's own stress, as each per cent changes the lattice by +0.326%, taken as alike along all axes.", "r2SCAN": 5.0, "its_parts": {"from_the_lattice": 4.6}}, "relaxation_volume_at_the_reference_from_the_cell's_pressure_r2SCAN_ang3": 22.8, "clean_fault_r2SCAN": {"energy_mJ_per_m2": 18.8, "expansion_along_the_normal_ang": 0.023, "volume_for_each_site_ang3": 11.65}, "perfect_crystal_r2SCAN": {"space_group": "F-43m (216)", "unstrained_cell_to_which_the_indices_refer": {"a_ang": 4.532, "b_ang": 4.532, "c_ang": 4.532, "alpha": 90.0, "beta": 90.0, "gamma": 90.0}, "bulk_modulus_at_fixed_shape_and_sites_GPa": 170, "unstrained_gap_on_its_own_denser_mesh_eV": 1.44}, "structures_r2SCAN": {"about": "The atoms are those nearest the guest, in Å from it, with z along the fault's normal.", "cell_ang": [[9.614, -5.551, 0.0], [0.0, 11.101, 0.0], [0.0, 0.0, 36.678]], "at_a_height_of_-0.99_ang": ["Y 0.000 0.000 0.000", "P -0.001 -0.998 2.209", "P -2.048 0.255 -1.274", "P 2.048 0.257 -1.275", "B 1.675 2.005 -0.417", "B -1.677 2.005 -0.417", "P -0.001 -2.595 -1.004", "B 1.635 0.067 2.369", "B -1.638 0.068 2.369", "P 1.616 1.925 1.618", "P -1.617 1.925 1.618", "P -0.001 2.886 -1.065", "B 3.332 -0.836 -0.374", "B -3.334 -0.836 -0.374", "B 1.664 0.147 -3.139", "B -1.666 0.147 -3.139"], "at_the_reference": ["Y 0.000 0.000 0.000", "P 2.080 0.297 -1.200", "P -2.079 0.297 -1.200", "P 0.000 -0.936 2.234", "B -1.679 2.022 -0.330", "B 1.680 2.022 -0.330", "B 0.000 1.030 2.441", "P 0.000 -2.596 -0.934", "P 1.623 1.939 1.684", "P -1.622 1.939 1.684", "P 0.000 2.901 -0.981", "B -3.333 -0.821 -0.288", "B 3.333 -0.821 -0.288", "B -1.684 -1.803 2.447", "B 1.685 -1.803 2.447", "B 1.662 0.165 -3.057", "B -1.662 0.165 -3.057"]}, "notes_on_the_results": {"doubts": ["The lowest form found isn't the same at every site, so a lower one may have been missed at some."]}, "run_times": ["r²SCAN relaxation of the perfect crystal, in VASP (2 atoms): 55 s on 16 vCPUs (Intel Xeon).", "r²SCAN relaxation of a fault, with single points of it and of the perfect crystal, in VASP (28 atoms): 239 s on 32 vCPUs (AMD EPYC).", "a search of a guest's sites and forms on the learned potential PET-MAD (336 atoms): 273 s on 16 vCPUs (Intel Xeon).", "r²SCAN runs of the wide cell without a guest, in VASP, 2 runs (336 atoms): 1,041 to 25,003 s each on 32 vCPUs (AMD EPYC).", "r²SCAN relaxation and single point of a guest at one site, in VASP, 48 runs (336 atoms): 3,434 to 15,601 s each on 32 vCPUs (AMD EPYC, Intel Xeon).", "HSE06 single points on r²SCAN's structures, in VASP, 3 runs (336 atoms): 3,541 to 5,566 s each on 32 vCPUs (AMD EPYC, Intel Xeon).", "PBEsol search for the perfect crystal's volume, in VASP (2 atoms): 14 s on 16 vCPUs (AMD EPYC).", "PBEsol single points on r²SCAN's structures, in VASP, 3 runs (336 atoms): 473 to 630 s each on 32 vCPUs (AMD EPYC)."]}